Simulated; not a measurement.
{"formula": "FrAgInF6", "space_group": "P-1", "property": "a calculation that gave no result", "of": {"calculation": "a fit to the energies of spin orders", "settings": {"transition": "Curie"}}, "method": {"name": "a fit to the energies of spin orders, for the crystal as relaxed in r²SCAN", "program": "The DFT code for the ground state"}, "notes": ["The remaining notes are on the crystal's structure and ground state.", "Nearly all the compounds of Fr from which the hull is built are copies of like elements' compounds, so a missing competing phase is likelier than usual.", "r²SCAN can choose the wrong magnetic order, or give one to a crystal that really has none."], "caution": "The crystal's structure or ground state is in some doubt; see the notes after the results.", "structure": {"cell": {"a": 7.618, "b": 7.644, "c": 7.824, "alpha": 92.11, "beta": 117.95, "gamma": 117.61}, "sites": [["Fr", "2i", 0.202, 0.5863, 0.3472], ["Ag", "1a", 0, 0, 0], ["Ag", "1d", 0.5, 0, 0], ["In", "1b", 0, 0, 0.5], ["In", "1e", 0.5, 0.5, 0], ["F", "2i", 0.1414, 0.0641, 0.3163], ["F", "2i", 0.1625, 0.8485, 0.619], ["F", "2i", 0.202, 0.3682, 0.0039], ["F", "2i", 0.2165, 0.8869, 0.0312], ["F", "2i", 0.3186, 0.2876, 0.7089], ["F", "2i", 0.4064, 0.6973, 0.8624]], "relaxed_in": "r²SCAN", "starting_structure": "a guess, made by putting other elements into another crystal's structure, with its cell estimated from like compounds, by learned potentials and a fit to DFT's volumes"}, "ground_state": {"method": "r²SCAN", "program": "dft", "energy_above_hull_meV_per_atom": 16, "magnetic_order": "ferrimagnetic"}, "notes_on_the_results": {"notes": ["The calculation in r²SCAN gave no ordering temperature. The couplings were to be fitted to the energies of collinear orders. 14 runs were made, in cells of up to 72 atoms, of which 2 are left out, for moments that changed their sizes or directions. The k-meshes have 8 to 18 points. That leaves too few to fix the couplings, so there are no values. Spins that turn over or change size with their order don't follow a Heisenberg model.", "The remaining notes are on the crystal's structure and ground state.", "The crystal's relaxation began in space group Imma with 18 atoms in the primitive cell, and didn't keep that symmetry.", "Its opposed Ag moments are equal, as in an antiferromagnet, and it counts as ferrimagnetic only because no symmetry relates their sites.", "Against the structure on which the magnetic orders were first compared, the lowest one's relaxation strains the crystal by up to 3.7% and shifts atoms by up to 0.75 Å.", "Without a U, the gap in r²SCAN of a compound with moments on an open d shell can be several times too narrow."]}, "run_times": {"this_calculation": ["r²SCAN single point, 16 runs (spin-polarised): from 67 s (36 atoms, 18 k-points) to 7.0 min (72 atoms, 8 k-points) on 16 vCPUs (Intel Xeon), summing to 61 min."]}}